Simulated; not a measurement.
{"series": "Substitutional Fe at the 1/2⟨110⟩ 60° dislocation in fcc elements", "what_changes": "the host", "about": "These values are gathered from the members' own records, and the series may have further members that aren't given here. A pair of members is compared in the methods that have both. The methods disagree on it if two put it in opposite orders, each by more than any stated margin, and it's otherwise too close to tell if one is within that margin. Signs are counted likewise. A percentage is null where the mean size is within the margin. Agreement between methods doesn't show that they're right.", "quantities": [{"quantity": "the binding energy at the best place found, in eV (positive for attraction)", "methods_and_checks": ["Plane-wave PAW DFT, on periodic arrays of dislocations 1 to 4 nm apart. PBEsol relaxed the structures, or RPBE those of Fe, Co and Ni, and the other methods are single points. This kind of calculation narrowly missed its check against measurements. r²SCAN gave 9 of 13 bindings within a factor of 1.5 (median error 18%), while H in Al, N in Fe, O in Ta and Ag in Al were 36 to 70% too weak. Differences between like cases had 13 of 16 signs right, but a median error of 53%, where 50% was allowed. That covers only the hosts Al, Fe, Ni, Cu, Ag, Ta and W."], "members": [{"member": "Al", "PBEsol": 0.38, "r²SCAN": 0.25, "RPBE": 0.31}, {"member": "Cu", "note": "Its record lists doubts.", "PBEsol": 0.01, "r²SCAN": 0.07, "RPBE": 0.02}, {"member": "Ir"}, {"member": "Pt", "note": "Its record lists doubts.", "PBEsol": 0.03, "r²SCAN": 0.0, "RPBE": 0.02}, {"member": "Au", "PBEsol": 0.08, "r²SCAN": 0.06, "RPBE": 0.05}]}]}